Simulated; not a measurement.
{"formula": "FrAu3Se2", "space_group": "P-3m1", "property": "band gap", "method": {"name": "HSE06, without phonons or spin–orbit coupling, but for the values that name the coupling", "program": "dft", "known_error": "In our tests on 150 semiconductors to which it gave 1 to 4 eV, HSE06 missed the measured gap by 0.3 eV on average, and was up to about 1 eV too narrow in ionic ones."}, "notes": ["The change that spin–orbit coupling makes to the gap is from HSE06 made self-consistent with it.", "In our tests on 16 gaps under 4 eV, HSE06 with the coupling was 0.2 eV narrower than measured on average, and it can be 1 eV narrower in an ionic crystal.", "The remaining notes are on the crystal's structure and ground state.", "Nearly all the compounds of Fr from which the hull is built are copies of like elements' compounds, so a missing competing phase is likelier than usual."], "structure": {"cell": {"a": 6.397, "c": 5.076}, "sites": [["Fr", "1a", 0, 0, 0], ["Au", "3f", 0.5, 0, 0.5], ["Se", "2d", "1/3", "2/3", 0.1839]], "relaxed_in": "r²SCAN+rVV10", "starting_structure": "a guess, made by putting other elements into another crystal's structure, with its cell estimated from like compounds, by learned potentials and a fit to DFT's volumes"}, "values": {"band_gap_eV": 2.57, "gap_type": "indirect", "valence_top_at": "A", "conduction_bottom_at": "M", "least_direct_gap_eV": 2.77, "least_direct_gap_at": "A", "band_gap_with_spin_orbit_eV": 2.41, "least_direct_gap_with_spin_orbit_eV": 2.47}, "ground_state": {"method": "r²SCAN+rVV10", "program": "dft", "energy_above_hull_meV_per_atom": 0, "band_gap_eV": 2.08, "band_gap_with_spin_orbit_eV": 1.91, "magnetic_order": "none"}, "run_times": {"this_property": ["HSE06 single point with band energies, 2 runs (6 atoms): 7 s (36 k-points, bands at 1 k-point) and 19 s (60 k-points, bands at 4 k-points) on 16 vCPUs.", "HSE06+SOC single point with band energies (6 atoms, 36 k-points, bands at 1 k-point): 6.5 min on 32 vCPUs (Intel Xeon).", "Together these used 3.6 vCPU-hours."]}}